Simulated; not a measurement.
{"material": "F-43m InAs(110) on R-3 MgPSe₃(0001)", "family": "junctions of semiconductors and insulators", "design": {"substrate": "MgPSe3", "film": "InAs", "fit": 1}, "method": "One abrupt interface between two stoichiometric slabs in vacuum, at 0 K, with the film strained to the substrate. Indices are on the axes of each space group's standard setting. Each crystal was relaxed beforehand in r²SCAN+rVV10 in VASP. The learned potential PET-MAD ranked its faces and endings, and with D3 chose the arrangement, and but for magnetic metals and some other magnets set the film's thinning and inner displacements and each slab's far face, which DFT holds as they are. r²SCAN+rVV10 in our DFT code (PAW, 480 eV, dipole correction) relaxed up to 6 Å on each side of the interface, and the same atoms of each slab alone, for up to three pairs of endings. The values are those of the pair with the highest work of separation less the cost of its two cuts, which is the potential's less what the bare slabs gain in DFT. Band edges are those of the unstrained bulk crystals in HSE06, plus any spin–orbit shift from r²SCAN in VASP, lined up by the atoms' potentials in each slab's middle, and followed to the interface along any field there.", "check_against_measurements": {"summary": "The valence offsets were compared with published measurements on 103 pairs, whatever face was measured, and the conduction offsets on 40, many of them derived from measured gaps. They were 0.91 and 0.93 eV off (root mean square). Half of the valence offsets were within 0.38 eV, but 19 missed by over 1 eV, and the worst by 3.9 eV. Sorted afterwards, those with a face that is said to be made neutral by a partly filled plane, or with a warning of a field, did no better than predicting no change, and those with a gap of over 6 eV were about 1.2 eV off. The work and the dipole are unchecked. About a fifth of the library was added after this comparison: most of its magnets, ordered alloys and semimetals, every crystal of over 24 atoms, and those with Pr, Nd or a noble gas.", "properties": {"valence offset": {"bar": "missed, with a mean error in a change of 0.92 eV, against a bar of 0.35 and 1.76 for predicting no change", "least_change_taken_as_resolved": "0.95 eV"}, "conduction offset": {"bar": "missed, with a mean error in a change of 0.70 eV, against a bar of 0.35 and 1.42 for predicting no change", "least_change_taken_as_resolved": "0.95 eV"}}}, "known_limit": "Our DFT code often warns that a k-mesh, which is shifted off Γ, lacks the crystal's symmetry. For 107 bulk crystals with that warning, the HSE06 gaps were within 0.1 eV of VASP's. Its effect on the slabs is untested.", "warnings": ["Nothing tests how far the two crystals would react in time, or whether this interface could be grown. Other faces, endings or oxygen contents can give very different values."], "caution": "Some of these results are doubtful; see the notes after them.", "substrate": {"formula": "MgPSe3", "space_group": "R-3", "lattice_lengths_A": [6.392, 6.392, 20.19], "face": "(0001)", "cells_in_the_ending": 1, "outer_planes_before_relaxing": "Se₃, P at 0.6 Å, Mg₂ at 1.7 Å, P at 2.8 Å", "on_the_relaxed_bare_face": "each element's outermost atom lies at a depth of 0.0 Å for Se, 0.6 Å for P and 1.7 Å for Mg", "hse06_gap_eV": 3.0, "r2scan_rvv10_gap_without_spin_orbit_coupling_eV": 2.45, "spin_orbit_coupling_included": true, "bare_ionisation_energy_eV": 6.61, "bare_electron_affinity_eV": 3.61}, "film": {"formula": "InAs", "space_group": "F-43m", "lattice_lengths_A": [6.088, 6.088, 6.088], "face": "(110)", "cells_in_the_ending": 1, "outer_planes_before_relaxing": "InAs, InAs at 2.2 Å", "on_the_relaxed_bare_face": "each element's outermost atom lies at a depth of 0.0 Å for As and 0.7 Å for In", "note": "The lattice lengths are the unstrained crystal's, and the bare levels the strained film's.", "hse06_gap_eV": 0.29, "r2scan_rvv10_gap_without_spin_orbit_coupling_eV": 0.12, "spin_orbit_coupling_included": true, "bare_ionisation_energy_eV": 5.25, "bare_electron_affinity_eV": 4.96}, "fit": "5 cells of InAs(110) on 4 of MgPSe₃(0001), with [001] along [1-210], in 141.5 Å² and 230 atoms; the film is strained by +5.0% and +2.9% in the plane and −2.8% along its normal", "values": {"valence_offset_eV": 1.51, "conduction_offset_eV": -1.2, "work_of_separation_J_per_m2": 0.2, "shortest_distance_across_A": 3.58, "interface_dipole_eV": 0.15, "alignment": "straddling (type I), with the lower conduction edge in InAs and the higher valence edge in InAs"}, "standard_errors": {}, "definitions": {"valence_offset_eV": "The film's valence edge less the substrate's.", "conduction_offset_eV": "The film's conduction edge less the substrate's.", "work_of_separation_J_per_m2": "The energy to part the interface into two relaxed slabs, with the film still strained.", "shortest_distance_across_A": "The shortest distance between an atom of the substrate and one of the film.", "interface_dipole_eV": "How far joining raises the film's levels against the substrate's, from where a common vacuum level puts them."}, "search": ["the learned potential PET-MAD, with D3's dispersion, relaxed 32 placings, and has a work of separation of 0.22 J/m² for this one", "MgPSe₃ ends, before relaxing and in one cell of its face, in Se₃, P at 0.6 Å, Mg₂ at 1.7 Å, P at 2.8 Å", "InAs ends, before relaxing and in one cell of its face, in InAs, InAs at 2.2 Å"], "other_endings": [], "bonding": "shortest distance across 3.58 Å (As–Se, the film's atom first); contacts within 1.17 times their covalent radii and 0.7 Å of both atoms' shortest: none", "structure": {"cell_A": [[6.392, 0.0, 0.0], [0.0, 22.142, 0.0], [0.0, 0.0, 56.0]], "symbols": "Se Se Se P Mg Mg P Se Se Se Se Se Se P Mg Mg P Se Se Se Se Se Se P Mg Mg P Se Se Se Se Se Se P Mg Mg P Se Se Se Se Se Se P Mg Mg P Se Se Se Se Se Se P Mg Mg P Se Se Se Se Se Se P Mg Mg P Se Se Se Se Se Se P Mg Mg P Se Se Se Se Se Se P Mg Mg P Se Se Se Se Se Se P Mg Mg P Se Se Se Se Se Se P Mg Mg P Se Se Se Se Se Se P Mg Mg P Se Se Se In As In As In As In As In As In As In As In As In As In As In As In As In As In As In As In As In As In As In As In As In As In As In As In As In As In As In As In As In As In As In As In As In As In As In As In As In As In As In As In As In As In As In As In As In As In As In As In As In As In As In As In As In As In As In As", "substrate_atoms": 120, "positions_from_the_learned_potential_A": [[4.24, 3.67, 7.39], [4.25, 0.02, 7.39], [1.08, 1.84, 7.39], [3.19, 1.84, 7.99], [6.39, 3.69, 9.1], [6.39, 0.0, 9.12], [3.2, 1.85, 10.21], [2.15, 0.02, 10.81], [2.13, 3.67, 10.81], [5.3, 1.86, 10.82], [1.04, 1.84, 14.1], [4.27, 3.72, 14.1], [1.09, 5.51, 14.1], [0.0, 0.0, 14.7], [3.2, 1.85, 15.79], [0.0, 3.69, 15.84], [3.2, 5.54, 16.92], [2.16, 3.7, 17.52], [5.32, 1.82, 17.52], [2.11, 0.02, 17.52], [1.08, 5.52, 20.8], [1.09, 1.84, 20.79], [4.34, 3.67, 20.77], [0.05, 3.68, 21.4], [3.26, 5.52, 22.44], [3.26, 1.84, 22.45], [0.05, 3.68, 23.62], [5.38, 1.86, 24.22], [5.38, 5.5, 24.23], [2.19, 3.69, 24.15], [1.05, 9.21, 7.39], [1.05, 5.55, 7.39], [4.28, 7.37, 7.39], [6.39, 7.38, 7.99], [3.19, 9.23, 9.1], [3.19, 5.54, 9.12], [6.39, 7.38, 10.21], [5.34, 5.55, 10.81], [5.33, 9.2, 10.81], [2.11, 7.39, 10.82], [4.23, 7.37, 14.1], [1.07, 9.26, 14.1], [4.28, 11.05, 14.1], [3.2, 5.54, 14.7], [6.39, 7.38, 15.79], [3.2, 9.23, 15.84], [6.39, 11.07, 16.92], [5.36, 9.23, 17.52], [2.12, 7.35, 17.52], [5.3, 5.56, 17.52], [4.26, 11.06, 20.84], [4.31, 7.42, 20.79], [1.1, 9.21, 20.84], [3.22, 9.22, 21.41], [6.39, 11.06, 22.56], [0.04, 7.36, 22.54], [3.25, 9.18, 23.62], [2.22, 7.32, 24.18], [2.17, 10.98, 24.29], [5.34, 9.21, 24.27], [4.24, 14.75, 7.39], [4.25, 11.09, 7.39], [1.08, 12.91, 7.39], [3.19, 12.92, 7.99], [6.39, 14.76, 9.1], [6.39, 11.07, 9.12], [3.2, 12.92, 10.21], [2.15, 11.09, 10.81], [2.13, 14.74, 10.81], [5.3, 12.93, 10.82], [1.04, 12.91, 14.1], [4.27, 14.79, 14.1], [1.09, 16.58, 14.1], [0.0, 11.07, 14.7], [3.2, 12.92, 15.79], [0.0, 14.76, 15.84], [3.2, 16.61, 16.92], [2.16, 14.77, 17.52], [5.32, 12.89, 17.52], [2.11, 11.09, 17.52], [1.04, 16.59, 20.86], [1.05, 12.92, 20.86], [4.27, 14.74, 20.82], [6.38, 14.75, 21.45], [3.18, 16.59, 22.53], [3.18, 12.91, 22.54], [6.33, 14.75, 23.66], [5.27, 12.93, 24.25], [5.27, 16.57, 24.24], [2.06, 14.75, 24.26], [1.05, 20.28, 7.39], [1.05, 16.62, 7.39], [4.28, 18.44, 7.39], [6.39, 18.45, 7.99], [3.19, 20.3, 9.1], [3.19, 16.61, 9.12], [6.39, 18.45, 10.21], [5.34, 16.62, 10.81], [5.33, 20.27, 10.81], [2.11, 18.46, 10.82], [4.23, 18.44, 14.1], [1.07, 20.33, 14.1], [4.28, 22.12, 14.1], [3.2, 16.61, 14.7], [6.39, 18.45, 15.79], [3.2, 20.3, 15.84], [6.39, 22.14, 16.92], [5.36, 20.3, 17.52], [2.12, 18.42, 17.52], [5.3, 16.63, 17.52], [4.29, 22.09, 20.79], [4.26, 18.45, 20.84], [1.09, 20.27, 20.84], [3.21, 20.28, 21.42], [0.03, 22.14, 22.52], [6.38, 18.45, 22.57], [3.23, 20.31, 23.63], [2.16, 18.51, 24.3], [2.21, 0.03, 24.19], [5.32, 20.3, 24.28], [1.87, 1.34, 47.89], [0.6, 3.55, 48.61], [5.5, 3.55, 46.41], [3.97, 1.34, 46.31], [2.28, 1.34, 44.2], [0.72, 3.55, 44.26], [5.49, 3.54, 42.14], [3.95, 1.33, 42.14], [2.3, 5.76, 40.05], [0.75, 3.54, 40.05], [5.49, 3.54, 37.96], [3.95, 5.76, 37.96], [2.3, 1.33, 35.87], [0.75, 3.54, 35.87], [5.49, 3.54, 33.78], [3.95, 1.33, 33.78], [2.29, 1.34, 31.71], [0.73, 3.55, 31.67], [5.5, 3.55, 29.53], [3.97, 1.33, 29.61], [1.89, 1.34, 28.0], [0.6, 3.55, 27.35], [1.87, 5.77, 47.89], [0.6, 7.98, 48.61], [5.5, 7.98, 46.41], [3.97, 5.77, 46.31], [2.28, 5.76, 44.2], [0.72, 7.98, 44.26], [5.49, 7.97, 42.14], [3.95, 5.76, 42.14], [2.3, 10.19, 40.05], [0.75, 7.97, 40.05], [5.49, 7.97, 37.96], [3.95, 10.19, 37.96], [2.3, 5.76, 35.87], [0.75, 7.97, 35.87], [5.49, 7.97, 33.78], [3.95, 5.76, 33.78], [2.29, 5.76, 31.71], [0.73, 7.98, 31.68], [5.51, 7.99, 29.53], [3.97, 5.77, 29.61], [1.89, 5.77, 28.0], [0.61, 7.98, 27.33], [1.87, 10.2, 47.89], [0.6, 12.41, 48.61], [5.5, 12.41, 46.41], [3.97, 10.2, 46.31], [2.28, 10.19, 44.2], [0.72, 12.41, 44.26], [5.49, 12.4, 42.14], [3.95, 10.19, 42.14], [2.3, 14.61, 40.05], [0.75, 12.4, 40.05], [5.49, 12.4, 37.96], [3.95, 14.61, 37.96], [2.3, 10.19, 35.87], [0.75, 12.4, 35.87], [5.49, 12.4, 33.78], [3.95, 10.19, 33.78], [2.29, 10.19, 31.71], [0.74, 12.4, 31.68], [5.51, 12.41, 29.54], [3.98, 10.2, 29.6], [1.9, 10.2, 27.98], [0.63, 12.4, 27.36], [1.87, 14.62, 47.89], [0.6, 16.84, 48.61], [5.5, 16.84, 46.41], [3.97, 14.62, 46.31], [2.28, 14.62, 44.2], [0.72, 16.83, 44.26], [5.49, 16.83, 42.14], [3.95, 14.61, 42.14], [2.3, 19.04, 40.05], [0.75, 16.83, 40.05], [5.49, 16.83, 37.96], [3.95, 19.04, 37.96], [2.3, 14.61, 35.87], [0.75, 16.83, 35.87], [5.49, 16.83, 33.78], [3.95, 14.61, 33.78], [2.3, 14.62, 31.7], [0.73, 16.83, 31.68], [5.52, 16.84, 29.53], [3.99, 14.62, 29.61], [1.92, 14.62, 27.99], [0.63, 16.83, 27.36], [1.87, 19.05, 47.89], [0.6, 21.27, 48.61], [5.5, 21.27, 46.41], [3.97, 19.05, 46.31], [2.28, 19.05, 44.2], [0.72, 21.26, 44.26], [5.49, 21.26, 42.14], [3.95, 19.04, 42.14], [2.3, 1.33, 40.05], [0.75, 21.26, 40.05], [5.49, 21.26, 37.96], [3.95, 1.33, 37.96], [2.3, 19.04, 35.87], [0.75, 21.26, 35.87], [5.49, 21.26, 33.78], [3.95, 19.04, 33.78], [2.29, 19.05, 31.7], [0.73, 21.26, 31.68], [5.51, 21.26, 29.53], [3.98, 19.05, 29.6], [1.91, 19.05, 27.97], [0.61, 21.27, 27.34]], "relaxed_positions_A": [[4.24, 3.67, 7.39], [4.25, 0.02, 7.39], [1.08, 1.84, 7.39], [3.19, 1.84, 7.99], [6.39, 3.69, 9.1], [6.39, 0.0, 9.12], [3.2, 1.85, 10.21], [2.15, 0.02, 10.81], [2.13, 3.67, 10.81], [5.3, 1.86, 10.82], [1.04, 1.84, 14.1], [4.27, 3.72, 14.1], [1.09, 5.51, 14.1], [0.0, 0.0, 14.7], [3.2, 1.85, 15.79], [0.0, 3.69, 15.84], [3.2, 5.54, 16.92], [2.16, 3.7, 17.52], [5.32, 1.82, 17.52], [2.11, 0.02, 17.52], [1.07, 5.52, 20.79], [1.09, 1.85, 20.79], [4.33, 3.67, 20.77], [0.05, 3.68, 21.4], [3.26, 5.52, 22.44], [3.26, 1.84, 22.47], [0.05, 3.68, 23.63], [5.38, 1.85, 24.23], [5.38, 5.5, 24.23], [2.19, 3.69, 24.16], [1.05, 9.21, 7.39], [1.05, 5.55, 7.39], [4.28, 7.37, 7.39], [6.39, 7.38, 7.99], [3.19, 9.23, 9.1], [3.19, 5.54, 9.12], [6.39, 7.38, 10.21], [5.34, 5.55, 10.81], [5.33, 9.2, 10.81], [2.11, 7.39, 10.82], [4.23, 7.37, 14.1], [1.07, 9.26, 14.1], [4.28, 11.05, 14.1], [3.2, 5.54, 14.7], [6.39, 7.38, 15.79], [3.2, 9.23, 15.84], [6.39, 11.07, 16.92], [5.36, 9.23, 17.52], [2.12, 7.35, 17.52], [5.3, 5.56, 17.52], [4.25, 11.07, 20.83], [4.31, 7.42, 20.78], [1.1, 9.21, 20.83], [3.22, 9.22, 21.41], [6.39, 11.06, 22.56], [0.04, 7.36, 22.54], [3.24, 9.19, 23.62], [2.22, 7.33, 24.19], [2.16, 10.99, 24.29], [5.33, 9.21, 24.27], [4.24, 14.75, 7.39], [4.25, 11.09, 7.39], [1.08, 12.91, 7.39], [3.19, 12.92, 7.99], [6.39, 14.76, 9.1], [6.39, 11.07, 9.12], [3.2, 12.92, 10.21], [2.15, 11.09, 10.81], [2.13, 14.74, 10.81], [5.3, 12.93, 10.82], [1.04, 12.91, 14.1], [4.27, 14.79, 14.1], [1.09, 16.58, 14.1], [0.0, 11.07, 14.7], [3.2, 12.92, 15.79], [0.0, 14.76, 15.84], [3.2, 16.61, 16.92], [2.16, 14.77, 17.52], [5.32, 12.89, 17.52], [2.11, 11.09, 17.52], [1.03, 16.59, 20.85], [1.05, 12.92, 20.85], [4.27, 14.74, 20.81], [6.37, 14.75, 21.44], [3.17, 16.59, 22.52], [3.17, 12.91, 22.54], [6.33, 14.75, 23.66], [5.27, 12.93, 24.24], [5.26, 16.58, 24.23], [2.06, 14.75, 24.26], [1.05, 20.28, 7.39], [1.05, 16.62, 7.39], [4.28, 18.44, 7.39], [6.39, 18.45, 7.99], [3.19, 20.3, 9.1], [3.19, 16.61, 9.12], [6.39, 18.45, 10.21], [5.34, 16.62, 10.81], [5.33, 20.27, 10.81], [2.11, 18.46, 10.82], [4.23, 18.44, 14.1], [1.07, 20.33, 14.1], [4.28, 22.12, 14.1], [3.2, 16.61, 14.7], [6.39, 18.45, 15.79], [3.2, 20.3, 15.84], [6.39, 22.14, 16.92], [5.36, 20.3, 17.52], [2.12, 18.42, 17.52], [5.3, 16.63, 17.52], [4.28, 22.09, 20.79], [4.26, 18.45, 20.83], [1.09, 20.27, 20.83], [3.21, 20.28, 21.41], [0.03, 22.14, 22.52], [6.38, 18.45, 22.58], [3.23, 20.31, 23.63], [2.16, 18.5, 24.29], [2.2, 0.02, 24.19], [5.32, 20.3, 24.28], [1.88, 1.35, 47.92], [0.61, 3.56, 48.64], [5.51, 3.56, 46.43], [3.98, 1.35, 46.34], [2.3, 1.34, 44.23], [0.73, 3.56, 44.29], [5.51, 3.55, 42.17], [3.96, 1.34, 42.17], [2.31, 5.76, 40.08], [0.76, 3.55, 40.08], [5.51, 3.55, 37.99], [3.96, 5.76, 37.99], [2.31, 1.34, 35.9], [0.76, 3.55, 35.9], [5.51, 3.55, 33.8], [3.96, 1.34, 33.8], [2.3, 1.34, 31.73], [0.74, 3.55, 31.7], [5.5, 3.55, 29.56], [3.97, 1.33, 29.62], [1.88, 1.34, 28.02], [0.59, 3.55, 27.36], [1.88, 5.77, 47.92], [0.61, 7.99, 48.64], [5.51, 7.99, 46.43], [3.98, 5.77, 46.34], [2.3, 5.77, 44.23], [0.73, 7.98, 44.29], [5.51, 7.98, 42.17], [3.96, 5.76, 42.17], [2.31, 10.19, 40.08], [0.76, 7.98, 40.08], [5.51, 7.98, 37.99], [3.96, 10.19, 37.99], [2.31, 5.76, 35.9], [0.76, 7.98, 35.9], [5.51, 7.98, 33.8], [3.96, 5.76, 33.8], [2.3, 5.77, 31.73], [0.74, 7.98, 31.7], [5.52, 7.98, 29.55], [3.97, 5.77, 29.62], [1.88, 5.77, 28.03], [0.6, 7.98, 27.34], [1.88, 10.2, 47.92], [0.61, 12.42, 48.64], [5.51, 12.42, 46.43], [3.98, 10.2, 46.34], [2.3, 10.2, 44.23], [0.73, 12.41, 44.29], [5.51, 12.41, 42.17], [3.96, 10.19, 42.17], [2.31, 14.62, 40.08], [0.76, 12.41, 40.08], [5.51, 12.41, 37.99], [3.96, 14.62, 37.99], [2.31, 10.19, 35.9], [0.76, 12.41, 35.9], [5.51, 12.41, 33.8], [3.96, 10.19, 33.8], [2.3, 10.19, 31.73], [0.74, 12.41, 31.7], [5.52, 12.41, 29.55], [3.98, 10.19, 29.62], [1.9, 10.19, 28.01], [0.63, 12.4, 27.36], [1.88, 14.63, 47.92], [0.61, 16.84, 48.64], [5.51, 16.84, 46.43], [3.98, 14.63, 46.34], [2.3, 14.63, 44.23], [0.73, 16.84, 44.29], [5.51, 16.83, 42.17], [3.96, 14.62, 42.17], [2.31, 19.05, 40.08], [0.76, 16.83, 40.08], [5.51, 16.83, 37.99], [3.96, 19.05, 37.99], [2.31, 14.62, 35.9], [0.76, 16.83, 35.9], [5.51, 16.83, 33.8], [3.96, 14.62, 33.8], [2.3, 14.62, 31.73], [0.74, 16.84, 31.7], [5.52, 16.84, 29.55], [3.99, 14.62, 29.62], [1.91, 14.62, 28.01], [0.63, 16.84, 27.36], [1.88, 19.06, 47.92], [0.61, 21.27, 48.64], [5.51, 21.27, 46.43], [3.98, 19.06, 46.34], [2.3, 19.06, 44.23], [0.73, 21.27, 44.29], [5.51, 21.26, 42.17], [3.96, 19.05, 42.17], [2.31, 1.34, 40.08], [0.76, 21.26, 40.08], [5.51, 21.26, 37.99], [3.96, 1.34, 37.99], [2.31, 19.05, 35.9], [0.76, 21.26, 35.9], [5.51, 21.26, 33.8], [3.96, 19.05, 33.8], [2.3, 19.05, 31.73], [0.74, 21.26, 31.7], [5.52, 21.26, 29.55], [3.98, 19.05, 29.62], [1.9, 19.06, 28.01], [0.61, 21.27, 27.35]], "largest_force_eV_per_A": 0.021}, "notes_on_the_results": {"warnings": ["r²SCAN all but closes InAs's gap, so its edges are less sure."]}, "run_times": ["structure search with the learned potential PET-MAD and D3 (230 atoms): 436 s on 16 vCPUs (AMD EPYC).", "r²SCAN+rVV10 potentials and edges of a bulk crystal in our DFT code, 2 runs (2 to 10 atoms): 4 to 7 s each on 16 vCPUs (AMD EPYC).", "HSE06 band edges of a bulk crystal in our DFT code, 2 runs (2 to 10 atoms): 6 to 19 s each on 16 vCPUs (AMD EPYC, Intel Xeon).", "r²SCAN+rVV10 relaxation of a slab in our DFT code (230 atoms): 564 s on 60 vCPUs (AMD EPYC).", "r²SCAN+rVV10 single point of a slab in our DFT code (230 atoms): 865 s on 60 vCPUs (Intel Xeon).", "r²SCAN+rVV10 relaxation of a slab in our DFT code, 2 runs (110 to 120 atoms): 155 to 176 s each on 16 vCPUs (AMD EPYC).", "r²SCAN+rVV10 single point of a slab in our DFT code, 2 runs (110 to 120 atoms): 151 to 423 s each on 16 vCPUs (AMD EPYC, Intel Xeon)."]}